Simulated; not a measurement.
{"property": "energy of slip along a plane", "host": "BeO", "host_structure": "wurtzite", "slip": "slip by 1/3[-1 2 -1 0] on (1 0 -1 0), between its closer planes", "series": ["The slip by 1/3[-1 2 -1 0] on (1 0 -1 0), between its closer planes in wurtzite crystals", "Slip in wurtzite BeO"], "definition": "It's the generalised stacking-fault energy: the excess over the perfect crystal, for each unit of area, as the crystal above a plane slips on that below. Its highest value is the unstable fault energy, and isn't a dislocation's Peierls barrier. On the straight path the atoms and the cell relax only along the normal. Its second half mirrors its first. On the free path they also relax sideways, at right angles to the vector. No atom relaxes along the vector, and the plane keeps its smallest cell, so a lower route may exist. Where the plane has unlike gaps between its layers of atoms, the curve is for one of them, which the structure shows.", "method": "r²SCAN, with plane waves and PAW, in a leaning periodic cell of 36 atoms with no vacuum, and one slip plane in its 21 Å. The learned potential PET-MAD mapped 99 shifts, up to 0.9 Å to either side of the straight path. Its lowest route gave the free path's starts. The plane waves faded out smoothly about a cutoff of 540 eV, with Gaussian smearing of 0.05 eV, and energies are taken to zero width. It was relaxed on 10×6×1 k-points, and its energy is on 17×11×1. The DFT code's search for lower electronic states ran on each final structure, and included magnetic ones. HSE06, PBEsol and LDA repeated the highest points as single points on r²SCAN's structures, at 510, 510 and 510 eV. The structures were scaled by 1.000 for PBEsol and 0.990 for LDA, which brings the pure host to that functional's own volume. HSE06 took the coarser mesh, and its energies add r²SCAN's change from that to the finer one. There is no spin–orbit coupling, and no vibration or temperature. Neighbours are listed out to 2.00 Å, or to 1.22 times the nearest one's distance if that is more.", "known_errors": "The energy of slip hasn't been checked against measurements. Cells half as long again moved six curves' tops by 0.3% on average. A search on a wider grid, with about four times the points, found no lower unbroken path for any of 20 curves drawn at random.", "geometry_r2SCAN": {"vector_in_the_printed_cells_ang": [-2.691, 0.0, 0.0], "its_length_ang": 2.691, "gap_between_the_atomic_planes_ang": 0.777}, "straight_path": {"highest_energy_mJ_per_m2": {"r2SCAN": 2944, "HSE06": 2913, "PBEsol": 2909, "LDA": 3143}, "agreement": "The methods agree on the sign. They span 234, or 8% of their mean size.", "its_share_of_the_vector": 0.5, "steepest_slope_r2SCAN_GPa": 46.61, "curve_r2SCAN": {"share_of_the_vector": [0.1, 0.2, 0.3, 0.4, 0.5], "energy_mJ_per_m2": [794, 1926, 2573, 2862, 2944], "restoring_stress_GPa": [46.61, 33.25, 16.25, 6.3, 0.0], "expansion_along_the_normal_ang": [0.1, 0.26, 0.39, 0.47, 0.49], "gap_on_the_mesh_eV": [8.29, 7.22, 6.3, 5.49, 5.24], "shortest_distance_across_the_plane_ang": ["Be–O 1.51", "Be–O 1.48", "O–Be 1.47", "Be–O 1.47", "Be–O 1.47"]}, "at_the_highest_point_r2SCAN": {"on_the_coarser_mesh_mJ_per_m2": 2944, "nearest_inequivalent_atoms": [{"element": "O", "height_ang": -2.97, "neighbours_ang": "1 Be at 1.626, 1 Be at 1.651, 2 Be at 1.665", "bader_charge_e": -1.75}, {"element": "Be", "height_ang": -2.96, "neighbours_ang": "1 O at 1.629, 1 O at 1.651, 2 O at 1.661", "bader_charge_e": 1.76}, {"element": "Be", "height_ang": -2.15, "neighbours_ang": "1 O at 1.561, 1 O at 1.651, 2 O at 1.665", "bader_charge_e": 1.76}, {"element": "O", "height_ang": -2.15, "neighbours_ang": "1 Be at 1.571, 1 Be at 1.651, 2 Be at 1.661", "bader_charge_e": -1.77}, {"element": "O", "height_ang": -0.68, "neighbours_ang": "1 Be at 1.469, 1 Be at 1.561, 1 Be at 1.651", "bader_charge_e": -1.74}, {"element": "Be", "height_ang": -0.67, "neighbours_ang": "1 O at 1.469, 1 O at 1.571, 1 O at 1.651", "bader_charge_e": 1.74}], "cell_ang": [[2.691, 0.0, 0.0], [0.0, 4.371, 0.0], [0.0, 0.0, 21.465]], "atoms_ang": ["Be 0.000 2.187 0.456", "O 0.000 0.536 0.458", "Be 0.000 0.002 2.011", "O 0.000 2.721 2.009", "Be 1.345 2.187 2.787", "O 1.345 0.536 2.790", "Be 1.345 0.002 4.342", "O 1.345 2.721 4.336", "Be 0.000 2.187 5.121", "O 0.000 0.536 5.128", "Be 0.000 0.002 6.667", "O 0.000 2.721 6.657", "Be 1.345 2.187 7.478", "O 1.345 0.536 7.481", "Be 1.345 0.002 8.958", "O 1.345 2.721 8.945", "Be 1.345 2.187 10.313", "O 1.345 0.536 10.326", "Be 1.345 0.002 11.793", "O 1.345 2.721 11.790", "Be 0.000 2.187 12.604", "O 0.000 0.536 12.614", "Be 0.000 0.002 14.150", "O 0.000 2.721 14.143", "Be 1.345 2.187 14.929", "O 1.345 0.536 14.935", "Be 1.345 0.002 16.484", "O 1.345 2.721 16.480", "Be 0.000 2.187 17.260", "O 0.000 0.536 17.262", "Be 0.000 0.002 18.815", "O 0.000 2.721 18.813", "Be 1.345 2.187 19.591", "O 1.345 0.536 19.592", "Be 1.345 0.002 21.145", "O 1.345 2.721 21.144"]}}, "free_path": {"highest_energy_mJ_per_m2": {"r2SCAN": 2369, "HSE06": 2312, "PBEsol": 2384, "LDA": 2604}, "agreement": "The methods agree on the sign. They span 292, or 12% of their mean size.", "its_share_of_the_vector": 0.5, "curve_r2SCAN": {"share_of_the_vector": [0.1, 0.2, 0.3, 0.4, 0.5, 0.6, 0.7, 0.8, 0.9], "energy_mJ_per_m2": [738, 1659, 2128, 2319, 2369, 2319, 2128, 1659, 738], "restoring_stress_GPa": [40.68, 25.29, 11.04, 3.98, 0.0, -3.98, -11.04, -25.29, -40.68], "expansion_along_the_normal_ang": [0.08, 0.22, 0.33, 0.4, 0.42, 0.4, 0.33, 0.22, 0.08], "move_to_the_side_ang": [0.0, 0.0, 0.0, 0.0, 0.0, 0.0, 0.0, 0.0, 0.0], "gap_on_the_mesh_eV": [8.31, 7.5, 6.52, 5.84, 5.63, 5.84, 6.52, 7.5, 8.31], "shortest_distance_across_the_plane_ang": ["O–Be 1.52", "Be–O 1.50", "Be–O 1.50", "Be–O 1.49", "O–Be 1.49", "Be–O 1.49", "Be–O 1.50", "Be–O 1.50", "O–Be 1.52"]}, "at_the_highest_point_r2SCAN": {"on_the_coarser_mesh_mJ_per_m2": 2369, "nearest_inequivalent_atoms": [{"element": "O", "height_ang": -2.94, "neighbours_ang": "1 Be at 1.627, 1 Be at 1.637, 2 Be at 1.660", "bader_charge_e": -1.76}, {"element": "Be", "height_ang": -2.93, "neighbours_ang": "2 O at 1.636, 2 O at 1.668", "bader_charge_e": 1.76}, {"element": "Be", "height_ang": -2.12, "neighbours_ang": "1 O at 1.574, 1 O at 1.654, 2 O at 1.660", "bader_charge_e": 1.76}, {"element": "O", "height_ang": -2.11, "neighbours_ang": "1 Be at 1.589, 1 Be at 1.654, 2 Be at 1.668", "bader_charge_e": -1.76}, {"element": "Be", "height_ang": -0.66, "neighbours_ang": "2 O at 1.492, 1 O at 1.589", "bader_charge_e": 1.74}, {"element": "O", "height_ang": -0.66, "neighbours_ang": "2 Be at 1.492, 1 Be at 1.574", "bader_charge_e": -1.74}], "cell_ang": [[2.691, 0.0, 0.0], [0.0, 4.371, 0.0], [0.0, -0.001, 21.39]], "atoms_ang": ["Be 0.000 2.191 0.503", "O 0.000 0.540 0.505", "Be 0.000 0.005 2.059", "O 0.000 2.725 2.056", "Be 1.345 2.191 2.834", "O 1.345 0.540 2.837", "Be 1.345 0.004 4.390", "O 1.345 2.725 4.383", "Be 0.000 2.194 5.166", "O 0.000 0.540 5.175", "Be 0.000 -0.007 6.716", "O 0.000 2.727 6.704", "Be 1.345 2.201 7.523", "O 1.345 0.547 7.531", "Be 1.345 -0.091 8.986", "O 1.345 2.787 8.983", "Be 1.345 2.094 10.304", "O 1.345 0.602 10.307", "Be 1.345 0.016 11.768", "O 1.345 2.732 11.760", "Be 0.000 2.178 12.574", "O 0.000 0.541 12.587", "Be 0.000 0.008 14.124", "O 0.000 2.725 14.116", "Be 1.345 2.188 14.901", "O 1.345 0.539 14.907", "Be 1.345 0.005 16.457", "O 1.345 2.724 16.453", "Be 0.000 2.189 17.232", "O 0.000 0.539 17.235", "Be 0.000 0.004 18.787", "O 0.000 2.724 18.785", "Be 1.345 2.190 19.563", "O 1.345 0.539 19.564", "Be 1.345 0.004 21.118", "O 1.345 2.724 21.116"]}}, "perfect_crystal_r2SCAN": {"space_group": "P6_3mc (186)", "unstrained_cell_to_which_the_indices_refer": {"a_ang": 2.691, "b_ang": 2.691, "c_ang": 4.371, "alpha": 90.0, "beta": 90.0, "gamma": 120.0}, "bulk_modulus_at_fixed_shape_and_sites_GPa": 225, "unstrained_gap_eV": 8.56, "atoms": [{"element": "Be", "neighbours_ang": "3 O at 1.643, 1 O at 1.651", "bader_charge_e": 1.76}, {"element": "O", "neighbours_ang": "3 Be at 1.643, 1 Be at 1.651", "bader_charge_e": -1.76}]}, "run_times": ["r²SCAN relaxation of the perfect crystal, in the DFT code (4 atoms): 10 s on 8 vCPUs (AMD EPYC).", "a search of paths of slip on the learned potential PET-MAD (24 atoms): 50 s on 16 vCPUs (AMD EPYC).", "r²SCAN single points of the perfect crystal, in the DFT code (36 atoms): 72 s on 8 vCPUs (Intel Xeon).", "r²SCAN relaxations and single points along a slip, in the DFT code, 14 runs (36 atoms): 78 to 253 s each on 16 vCPUs (AMD EPYC, AMD EPYC 9755, Intel Xeon, Intel Xeon 6975P-C).", "HSE06 single points on r²SCAN's structures, in the DFT code (36 atoms): 287 s on 16 vCPUs (Intel Xeon 6975P-C).", "PBEsol search for the perfect crystal's volume, in the DFT code (4 atoms): 4 s on 8 vCPUs (AMD EPYC).", "PBEsol single points on r²SCAN's structures, in the DFT code (36 atoms): 92 s on 16 vCPUs (Intel Xeon 6975P-C).", "LDA search for the perfect crystal's volume, in the DFT code (4 atoms): 4 s on 8 vCPUs (AMD EPYC).", "LDA single points on r²SCAN's structures, in the DFT code (36 atoms): 88 s on 16 vCPUs (Intel Xeon 6975P-C)."]}